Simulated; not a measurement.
{"what": "the Hf 4f XPS line, atom by atom", "series": ["the Hf 4f line in this stack, by the atom's bonds and depth, with typical atoms of the commonest and the most unlike bondings", "the Hf 4f line of Hf in each bonding at an interface, from that of the amorphous HfO₂ there, by the stack"], "stack": "HfO₂ on In-terminated InAs(001)", "model": "The clean cell has 227 atoms and is 12.2 × 12.2 Å in the plane. It repeats 16 Å of InAs and 12 Å of amorphous HfO₂, with no vacuum. The cell is a periodic stack of 16 Å of InAs(001), at its own r²SCAN lattice in the plane, and 12 Å of amorphous HfO₂, of about 9.9 g/cm³. The channel's two faces have 35 In–O and 2 In–H bonds. The film has just enough oxygen to close every shell. The learned potentials NEP89 and PET-MAD melted the film and cooled it over about 160 ps, with restraints that kept the faces' chosen bonds, the layers and a small dipole, and kept it from crystallising. It was chosen from several such quenches for a clean gap and a weak field in the channel, in r²SCAN. r²SCAN made and undid 24 defects in it, to let it settle, and relaxed its atoms and its period. A real interface has many local structures, and this is only one model.", "method": "XPS binding energies by ΔSCF in VASP 6.6.1, with plane waves to 420 eV and PAW potentials, in the screened hybrid HSE06, the meta-GGA r²SCAN and the GGA PBEsol, each self-consistent. A binding energy is the total energy with one core electron taken from one atom, less the ground state's, with the atoms held. The valence electrons relax about the hole. The hole is spherical and has no spin, and the other core electrons are frozen, so there are no multiplets, spin–orbit splittings, satellites or widths. The structures were relaxed beforehand in our DFT code's HSE06. The runs have the one k-point (¼, ¼, ¼). The electron leaves the cell, and the hole's periodic images are removed by this study's own solution of Komsa and Pasquarello's model, with the layers' calculated optical permittivities. That leaves a lone hole at its nearest interface, with the thick layer on each side going on for ever, and with any layer of under 8.5 Å between them as it is. No layer has free carriers. The PAW files are As_GW, H, Hf_sv_GW, In_d and O. VASP's warning from BRMIX comes once, as a charged cell's run starts from neutral atoms' densities, and is harmless there. Where mixing didn't settle, a run went on by direct minimisation, and any error from FEXCP is that first try's.", "known_errors": "Against measurements, this study's HSE06 values (r²SCAN's at metals) were off on average by 0.32 eV (28.4%) in 55 shifts of atoms at interfaces or defects (with the right sign in 50 of the 51 of 0.3 eV or more), 0.33 eV (12.1%) in 16 shifts between layers (with the right sign in 16 of the 16 of 0.3 eV or more) and 0.42 eV (42% of a typical shift of 1 eV) in 38 lines counted from another element's or from a metal's Fermi level. Our marks are 25% with nine right signs in ten for each of the first two groups, and 0.5 eV for the third. By those, the first misses. Without GeO₂'s values, whose miss led us to change Ge's PAW file, the first group was 0.29 eV (26.6%) off, and the first misses. 49 more measured values have no calculated one. A measured peak's assignment to a bonding is itself often inferred, and some were measured on another shell, as Ga's and Ge's 3d. As a test of the frozen core, HSE06's shifts between gas molecules were set against all-electron ΔSCF in PySCF: Hf 4f was, on average over 3 shifts, 0.29 eV (21%) too large. In r²SCAN, a cell of twice the area moved six shifts in three clean stacks by up to 0.04 eV (4% of a shift of 1 eV), and a 4 × 4 mesh of k-points by up to 0.01. A shift between two layers includes this model's interface dipole. Its error can only be judged from the band offsets, which have the functional's own error too.", "conventions": "A shift is positive where the binding energy is higher, and counts from a layer's mean line in the clean stack: Hf 4f from that of the amorphous HfO₂. A mean line is that of the layer's regular inner atoms, with their mean initial state and the mean screening of up to three of them. A shift's initial-state part is that of the core's Kohn–Sham level in the ground state, and its final-state part is the rest, which comes from how the hole is screened. Each binding energy is calculated as a difference from the same line in a gas. A shift uses no measured value. The valence edge of InAs is its bulk's, at the layer's middle in the clean stack, in each functional's own bands, and a crystal's includes spin–orbit coupling. Its distance from this cell's last filled level is our DFT code's, with r²SCAN's for PBEsol. A measurement from the Fermi level is higher by that level's height over the edge. An IAO charge is an atom's charge in our DFT code's intrinsic atomic orbitals, in HSE06, without the hole. Atoms keep their numbers in the clean stack. A depth counts from the plane that divides two layers, which an interface's own atoms can lie on either side of. Interface 1 is the upper cation-terminated (001) face of InAs under HfO₂. Interface 2 is the lower cation-terminated (001) face of InAs under HfO₂.", "mean_lines": [{"line": "Hf 4f", "layer": "amorphous HfO₂", "inner_atoms": 24, "of_which_a_hole_counts_in_the_mean": 3, "shift_eV": "the zero", "Hf 4f binding energy from the valence edge of InAs, less that of gaseous HfF₄ from the vacuum, eV": {"HSE06": -9.39, "r²SCAN": -9.11, "PBEsol": -8.99}, "standard_deviation_of_their_initial_state_shifts_in_PBEsol_eV": 0.32, "slope_of_the_layer's_initial_state_shifts_along_z_in_PBEsol_eV_per_nm": -0.32, "part of the line that is screening by the other layers, in the continuum model, eV": -0.08}], "atoms_with_a_hole": [{"atom": "Hf154", "place": "1.7 Å into the amorphous HfO₂ from interface 1", "bonds_angstrom": {"O91": 2.032, "O95": 2.043, "O89": 2.073, "O133": 2.133, "O182": 2.173, "O123": 2.197}, "iao_charge": 1.58, "Hf 4f shift, eV": {"HSE06": -0.16, "r²SCAN": -0.16, "PBEsol": -0.17}, "parts_of_PBEsol's_shift_eV": {"initial_state": -0.08, "final_state": -0.09}}, {"atom": "Hf215", "place": "3.7 Å into the amorphous HfO₂ from interface 1", "bonds_angstrom": {"O182": 2.073, "O122": 2.162, "O160": 2.168, "O198": 2.169, "O187": 2.21, "O224": 2.219, "O191": 2.23}, "iao_charge": 1.56, "Hf 4f shift, eV": {"HSE06": 0.45, "r²SCAN": 0.43, "PBEsol": 0.38}, "parts_of_PBEsol's_shift_eV": {"initial_state": 0.48, "final_state": -0.1}}, {"atom": "Hf209", "place": "4.3 Å into the amorphous HfO₂ from interface 1", "bonds_angstrom": {"O196": 2.011, "O125": 2.028, "O159": 2.046, "O207": 2.098, "O192": 2.195, "O197": 2.283}, "iao_charge": 1.54, "Hf 4f shift, eV": {"HSE06": 0.17, "r²SCAN": 0.15, "PBEsol": 0.13}, "parts_of_PBEsol's_shift_eV": {"initial_state": 0.13, "final_state": 0.0}}, {"atom": "Hf118", "place": "5.9 Å into the amorphous HfO₂ from interface 1", "bonds_angstrom": {"O189": 1.983, "O220": 2.099, "O119": 2.146, "O224": 2.163, "O178": 2.166, "O187": 2.194, "O191": 2.212}, "iao_charge": 1.48, "Hf 4f shift, eV": {"HSE06": 0.01, "r²SCAN": 0.02, "PBEsol": -0.01}, "parts_of_PBEsol's_shift_eV": {"initial_state": -0.02, "final_state": 0.01}}, {"atom": "Hf158", "place": "5.6 Å into the amorphous HfO₂ from interface 2", "bonds_angstrom": {"O157": 1.938, "O202": 2.013, "O197": 2.041, "O220": 2.07, "O178": 2.176, "O196": 2.286}, "iao_charge": 1.5, "Hf 4f shift, eV": {"HSE06": -0.37, "r²SCAN": -0.35, "PBEsol": -0.33}, "parts_of_PBEsol's_shift_eV": {"initial_state": -0.42, "final_state": 0.09}}, {"atom": "Hf120", "place": "3.5 Å into the amorphous HfO₂ from interface 2", "bonds_angstrom": {"O218": 1.924, "O157": 2.041, "O121": 2.129, "O190": 2.173, "O124": 2.175, "O202": 2.488, "O152": 2.53}, "iao_charge": 1.58, "Hf 4f shift, eV": {"HSE06": -0.19, "r²SCAN": -0.16, "PBEsol": -0.13}, "parts_of_PBEsol's_shift_eV": {"initial_state": -0.16, "final_state": 0.03}}, {"atom": "Hf179", "place": "2.0 Å into the amorphous HfO₂ from interface 2", "bonds_angstrom": {"O110": 1.937, "O184": 1.953, "O166": 2.039, "O109": 2.083, "O147": 2.113}, "iao_charge": 1.53, "Hf 4f shift, eV": {"HSE06": -0.49, "r²SCAN": -0.48, "PBEsol": -0.43}, "parts_of_PBEsol's_shift_eV": {"initial_state": -0.43, "final_state": 0.0}}, {"atom": "Hf185", "place": "1.9 Å into the amorphous HfO₂ from interface 2", "bonds_angstrom": {"O107": 1.997, "O165": 2.033, "O124": 2.046, "O164": 2.093, "O211": 2.108, "H108": 2.128}, "iao_charge": 1.51, "Hf 4f shift, eV": {"HSE06": -0.46, "r²SCAN": -0.44, "PBEsol": -0.39}, "parts_of_PBEsol's_shift_eV": {"initial_state": -0.27, "final_state": -0.12}}], "agreement_of_the_functionals_on_those_shifts": {"margin": 0.1, "all methods": {"on_each_atom's_sign": {"agree": 7, "disagree": 0, "too_close_to_tell": 1}, "on_each_pair's_order": {"agree": 24, "disagree": 0, "too_close_to_tell": 4}}, "r²SCAN against HSE06": {"on_each_atom's_sign": {"agree": 7, "disagree": 0, "too_close_to_tell": 1}, "on_each_pair's_order": {"agree": 25, "disagree": 0, "too_close_to_tell": 3}, "mean_difference": 0.00625, "mean_absolute_difference_as_percent_of_the_mean_size": 5.7, "mean_absolute_difference_in_changes_between_atoms_as_percent_of_their_mean_size": 5.6}, "PBEsol against HSE06": {"on_each_atom's_sign": {"agree": 7, "disagree": 0, "too_close_to_tell": 1}, "on_each_pair's_order": {"agree": 24, "disagree": 0, "too_close_to_tell": 4}, "mean_difference": 0.0112, "mean_absolute_difference_as_percent_of_the_mean_size": 16.1, "mean_absolute_difference_in_changes_between_atoms_as_percent_of_their_mean_size": 16.2}}, "PBEsol's initial-state shifts of all the Hf atoms, with no hole": [{"layer": "amorphous HfO₂", "bonded_to": "five O and one H", "atoms": 1, "mean_eV": -0.27}, {"layer": "amorphous HfO₂", "bonded_to": "five O", "atoms": 2, "mean_eV": -0.32, "range_eV": [-0.43, -0.2]}, {"layer": "amorphous HfO₂", "bonded_to": "six O", "atoms": 24, "mean_eV": -0.09, "range_eV": [-0.54, 0.5]}, {"layer": "amorphous HfO₂", "bonded_to": "seven O", "atoms": 15, "mean_eV": 0.03, "range_eV": [-0.55, 0.63]}], "median minutes for one hole on 32 CPUs, with each functional starting from the last one's orbitals": {"PBEsol": 10.3, "r²SCAN": 7.2, "HSE06": 50.5}, "run_times": ["single points of the ground state in VASP, in PBEsol, then r²SCAN, then HSE06 (227 atoms): 5,226 s on 32 vCPUs (AMD EPYC).", "single points with a core hole in VASP, in PBEsol, then r²SCAN, then HSE06, 8 runs (227 atoms): 3,261 to 6,120 s each on 32 vCPUs (AMD EPYC, Intel Xeon)."]}